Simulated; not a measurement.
{"formula": "Ba4PaRu3O12", "space_group": "Cm", "property": "magnetic ground state among collinear orders", "method": {"name": "r²SCAN", "program": "dft", "known_error": "On insulators without a U in our tests, it told rightly whether a magnet has a net moment or is an antiferromagnet in 124 of 135, missed measured ordered moments by 0.4 μB on average, and gave an order to 9 of 22 that really have none. Its competing phases and elements may have used any of our builds. Put on one zero, their energies agreed within 0.13 meV per atom in nine of ten, but about one magnetic run in fifty ended in another state."}, "notes": ["The moments are spins alone, and a site's is that within a sphere whose radius is about 0.4 of its atom's shortest bond. That holds only a third to three quarters of a 4d or 5d ion's spin.", "A label such as Ru2 counts that element's sites, in the structure's order.", "The values with spin–orbit coupling rest on a further run, with no atom moved and the spins started along c. All the others leave it out.", "The crystal's structure is within 0.1 Å of space group C2/m.", "Few compounds of Pa have been made, so a missing competing phase is likelier than usual.", "The magnetic orders were compared without spin–orbit coupling, which is strong on Ru, and can change which is lowest."], "caution": "Some of these results are doubtful; see the notes after them.", "values": {"magnetic_order": "antiferromagnetic", "kind_of_order_is_decided_in_this_method": true, "net_moment_μB_per_formula_unit": 0.0, "site_moments_μB": {"Ru2": [0.48, -0.48], "Ru3": [0.81, -0.81], "Ru1": [0.77, -0.77], "O8": [0.11, -0.11], "O3": [0.1, -0.1], "O4": [0.1, -0.1], "O2": [0.06, -0.06], "O1": [0.05, -0.05]}, "with_spin_orbit": {"sizes_of_spin_moments_μB": {"Ru": {"from": 0.48, "to": 0.8}}}, "without_it_on_the_same_k_points": {"sizes_of_spin_moments_μB": {"Ru": {"from": 0.48, "to": 0.81}}}, "list_of_orders": [{"order": "the ground state's order (spins opposed in half of the Ru–Ru pairs at 2.51 Å, all at 5.01 Å and 7/12 at 5.87 Å)", "energy_meV_per_magnetic_atom": -12.4}, {"order": "spins opposed in none of the Ru–Ru pairs at 2.51 Å, none at 5.01 Å and 2/3 at 5.87 Å (0.3 to 0.6 μB on Ru)", "energy_meV_per_magnetic_atom": -4.7}, {"order": "spins opposed in none of the Ru–Ru pairs at 2.51 Å, none at 5.01 Å and 7/12 at 5.87 Å (0.3 to 0.6 μB on Ru)", "energy_meV_per_magnetic_atom": -4.4}, {"order": "parallel spins (0.3 to 0.6 μB on Ru)", "energy_meV_per_magnetic_atom": 0}, {"order": "spins opposed in all of the Ru–Ru pairs at 2.51 Å, none at 5.01 Å and 2/3 at 5.87 Å (0.5 μB on Ru)", "energy_meV_per_magnetic_atom": 24}]}, "structure": {"cell": {"a": 10.139, "b": 5.908, "c": 10.448, "beta": 110.07}, "sites": [["Ba", "2a", 0, 0, 0], ["Ba", "2a", 0.1463, 0, 0.441], ["Ba", "2a", 0.4092, 0, 0.2364], ["Ba", "2a", 0.557, 0, 0.6808], ["Pa", "2a", 0.2785, 0, 0.8405], ["Ru", "2a", 0.6999, 0, 0.0847], ["Ru", "2a", 0.7778, 0, 0.3392], ["Ru", "2a", 0.8575, 0, 0.5966], ["O", "2a", 0.0559, 0, 0.7228], ["O", "2a", 0.5024, 0, 0.9586], ["O", "2a", 0.6612, 0, 0.4638], ["O", "2a", 0.8966, 0, 0.2163], ["O", "4b", 0.1592, 0.2656, 0.2114], ["O", "4b", 0.247, 0.2546, 0.9735], ["O", "4b", 0.3104, 0.2554, 0.708], ["O", "4b", 0.3973, 0.2706, 0.4692]], "relaxed_in": "r²SCAN", "starting_structure": "a guess, made by putting other elements into another crystal's structure, and relaxing or resizing it with learned potentials"}, "ground_state": {"method": "r²SCAN", "program": "dft", "energy_above_hull_meV_per_atom": 0}, "notes_on_the_results": {"notes": ["By their coarse meshes of k-points, the list's energies can be several meV off.", "The crystal's relaxation began in space group R-3m with 20 atoms in the primitive cell, and didn't keep that symmetry.", "Spins are opposed in all of the Ru1–Ru2 pairs at 2.50 Å and in none of the Ru2–Ru3 pairs at 2.53 Å. The spins form (011) layers 1.3 Å apart, two up and two down.", "This is the lowest state found from 17 collinear starts. The list's distances and energies, per Ru, are from rougher runs with fewer k-points, on the structure to which parallel spins first relaxed. With the two compared states relaxed and with the full k-points, this state lies 18.5 meV per Ru below parallel spins. The list leaves out further states, from +1.1 up.", "The starting structure's symmetry leaves electrons in a partly filled degenerate level, which this order's lower symmetry splits. Parallel spins weren't found with the same distortion, so the small difference between the two may hold more than a coupling of the spins.", "The ground state's band edges weren't searched for again with spin–orbit coupling, so its gap with that may be too wide.", "Without a U, the gap in r²SCAN of a compound with moments on an open d shell can be several times too narrow."]}}